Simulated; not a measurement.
{"formula": "AuAl5S8", "space_group": "F-43m", "property": "infrared spectrum", "method": {"name": "r²SCAN, from the harmonic vibrations at Γ and the Born charges", "program": "dft", "known_error": "In our tests of r²SCAN on 200 measured infrared and Raman lines of 41 crystals, half of the frequencies were within 1.6% and nine in ten within 7%, soft ones worst, but no intensity was compared with a measurement."}, "notes": ["By symmetry, the optical modes are 3A1 + 3E, seen in Raman spectra alone; 7T2, seen in both Raman and infrared spectra; and 3T1, seen in neither.", "Only a few kinds of bond are examined in naming a mode's motion, so it may also stretch others.", "The lines are at their harmonic, transverse frequencies. Stability away from Γ wasn't calculated. Intensities are areas, averaged over directions and for a mole of the formula as it's written. A relative one has the largest as 100, and is null where symmetry forbids the line. Only the main shares of the kinetic energy are given.", "The values leave out spin–orbit coupling.", "The remaining notes are on the crystal's structure and ground state.", "The gap in r²SCAN is typically 20 to 30% too narrow, by our tests."], "structure": {"cell": {"a": 10.101}, "sites": [["Au", "4a", 0, 0, 0], ["Al", "4c", 0.25, 0.25, 0.25], ["Al", "16e", 0.6311, 0.6311, 0.6311], ["S", "16e", 0.3832, 0.3832, 0.3832], ["S", "16e", 0.8633, 0.8633, 0.8633]], "relaxed_in": "r²SCAN", "starting_structure": "a guess, made by putting other elements into another crystal's structure, and relaxing or resizing it with learned potentials"}, "values": {"infrared_active_lines": 7, "strongest_line_cm-1": 364, "its_intensity_km_per_mol": 5939, "total_intensity_km_per_mol": 8515, "highest_polar_longitudinal_frequency_cm-1": 477, "lines": [{"frequency_cm-1": 66, "symmetry": "T2", "relative_intensity": 0, "raman_active": true, "kinetic_energy": "Au 62%, S 26%"}, {"frequency_cm-1": 121, "symmetry": "T1", "relative_intensity": null, "raman_active": false, "kinetic_energy": "Al 53%, S 47%"}, {"frequency_cm-1": 173, "symmetry": "T2", "relative_intensity": 1, "raman_active": true, "kinetic_energy": "S 53%, Al 47%"}, {"frequency_cm-1": 175, "symmetry": "E", "relative_intensity": null, "raman_active": true, "kinetic_energy": "Al 55%, S 45%"}, {"frequency_cm-1": 201, "symmetry": "T1", "relative_intensity": null, "raman_active": false, "kinetic_energy": "S 99%"}, {"frequency_cm-1": 233, "symmetry": "E", "relative_intensity": null, "raman_active": true, "kinetic_energy": "S 80%, Al 20%"}, {"frequency_cm-1": 259, "symmetry": "T2", "relative_intensity": 10, "raman_active": true, "kinetic_energy": "S 75%, Al 22%"}, {"frequency_cm-1": 311, "symmetry": "T2", "relative_intensity": 17, "raman_active": true, "kinetic_energy": "S 62%, Al 37%", "motion": "stretches Al–S"}, {"frequency_cm-1": 317, "symmetry": "T1", "relative_intensity": null, "raman_active": false, "kinetic_energy": "S 54%, Al 46%", "motion": "stretches Al–S"}, {"frequency_cm-1": 348, "symmetry": "E", "relative_intensity": null, "raman_active": true, "kinetic_energy": "S 75%, Al 25%", "motion": "stretches Al–S"}, {"frequency_cm-1": 360, "symmetry": "T2", "relative_intensity": 8, "raman_active": true, "kinetic_energy": "Al 51%, S 49%", "motion": "stretches Al–S"}, {"frequency_cm-1": 364, "symmetry": "T2", "relative_intensity": 100, "raman_active": true, "kinetic_energy": "S 55%, Al 45%", "motion": "stretches Al–S"}, {"frequency_cm-1": 373, "symmetry": "A1", "relative_intensity": null, "raman_active": true, "kinetic_energy": "S 94%"}, {"frequency_cm-1": 382, "symmetry": "A1", "relative_intensity": null, "raman_active": true, "kinetic_energy": "Al 64%, S 36%"}, {"frequency_cm-1": 457, "symmetry": "T2", "relative_intensity": 7, "raman_active": true, "kinetic_energy": "Al 63%, S 37%", "motion": "stretches Al–S"}, {"frequency_cm-1": 477, "symmetry": "A1", "relative_intensity": null, "raman_active": true, "kinetic_energy": "S 70%, Al 30%", "motion": "stretches Al–S"}]}, "ground_state": {"method": "r²SCAN", "program": "dft", "energy_above_hull_meV_per_atom": 51, "magnetic_order": "none"}, "notes_on_the_results": {"notes": ["The Born charges, as means over directions and each element's atoms, are 0.55 for Au, 3.14 for Al and −2.03 for S. A line's dipole needn't follow from the mean Born charges, since their principal values run from −2.90 to −1.79 for S. A flat surface's strongest phonon polariton, at which the permittivity is −1, lies at 433 cm⁻¹."]}, "run_times": {"this_property": ["r²SCAN DFPT Γ-point phonons, permittivity and Born charges with their ground state (14 atoms, 4×4×4 k-mesh, further k-points of its own for the field's response): 44 s on 16 vCPUs (Intel Xeon)."]}}